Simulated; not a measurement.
{"formula": "Ra2Cu2PuSe5", "space_group": "C2/m", "property": "orbital make-up of the electronic states", "method": {"name": "r²SCAN+rVV10, with Löwdin's projections of the states", "program": "our DFT code", "known_error": "In our tests on 61 crystals, our DFT code and VASP agreed within 0.05 eV on a centre and 1 point on a share nine times in ten, but another choice of orbitals often changes a share by 10 to 60% of itself, and typically moves a centre by 0.1 eV, or by 0.3 for an early metal's d and 0.7 for a metal's p."}, "notes": ["Our DFT code projects the states on free atoms' orbitals, made orthogonal by Löwdin's method, and our own script averages over energy, so counts and shares are approximate.", "A shell's centre is the mean energy of the middle 80% of its filled states, over all its element's atoms, and its marks are the means around their 10% and 90% points. Its count includes its share of the bonds, so a formally empty shell has one too.", "Energies are from the valence-band top, and states are counted down to −12 eV, or −17 for Pu 6d and Se 4p. A shell may have gaps between its marks, so its centre is a mean and needn't be a level. Weight in a distant band can pull a mark far out, and the centre too.", "In reality the 5f states of Pu are much changed by spin–orbit coupling and by correlation, which are left out, so their figures are only a rough guide.", "The shares of the highest filled and the lowest empty state are means over any states that are degenerate with them. Those within 0.3 eV can differ, since a flatter band nearby can outweigh that state.", "The rest of the states lies in shells that aren't named, such as most elements' outer s, or in no orbital, as between the atoms. Most metals' empty p shells aren't projected on, so their neighbours' counts and shares take in part of that weight.", "The empty d shell of Ra is projected on for the shares, and not for the counts.", "The d shells of Ra and Pu are wide enough to take in part of the neighbours' states, so their weight in the filled states can be too high.", "These states are calculated without spin–orbit coupling, which would split Se 4p, and could mix or swap the make-up of the band edges.", "The remaining notes are on the crystal's structure and ground state.", "Nearly all the compounds of Ra from which the hull is built are copies of like elements' compounds, so a missing competing phase is likelier than usual.", "A partly filled 5f shell has several states in r²SCAN, and a calculation can end in one that is up to 0.1 eV per atom above the lowest, with another gap and another ranking of the magnetic orders.", "r²SCAN puts the filled 5f levels of plutonium too high and the empty ones too low, so the real gap may be much wider than r²SCAN's.", "The ground state's band edges weren't searched for again with spin–orbit coupling, so its gap with that may be too wide. The ground state's two gaps alone don't show whether spin–orbit coupling has inverted the bands.", "r²SCAN+rVV10 can choose the wrong magnetic order, or give one to a crystal that really has none."], "caution": "The crystal's structure or ground state is in some doubt; see the notes after the results.", "values": {"filled_shells": {"Cu 3d": {"electrons_per_atom": 9.7, "centre_eV": -2.05, "lower_mark_eV": -3.4, "upper_mark_eV": -0.8}, "Pu 6d": {"electrons_per_atom": 2.4, "centre_eV": null, "lower_mark_eV": null, "upper_mark_eV": -1.4}, "Pu 5f": {"electrons_per_atom": 5.2, "centre_eV": -1.49, "lower_mark_eV": -2.5, "upper_mark_eV": -0.6}, "Se 4p": {"electrons_per_atom": 4.9, "centre_eV": -2.68, "lower_mark_eV": -4.4, "upper_mark_eV": -0.7}}, "shares_within_0.3_eV_of_the_valence_band_top_percent": {"Se 4p": 44, "Cu 3d": 32, "Pu 5f": 16, "Ra 6d": 3, "Pu 6d": 2, "the rest": 3}, "shares_within_0.3_eV_of_the_conduction_band_bottom_percent": {"Pu 5f": 67, "Se 4p": 21, "Cu 3d": 7, "Ra 6d": 2, "Pu 6d": 1, "the rest": 2}, "shares_of_the_highest_filled_state_percent": {"Se 4p": 40, "Pu 5f": 28, "Cu 3d": 26, "Ra 6d": 2, "the rest": 4}, "shares_of_the_lowest_empty_state_percent": {"Pu 5f": 78, "Se 4p": 12, "Cu 3d": 5, "Ra 6d": 2, "the rest": 3}}, "structure": {"cell": {"a": 14.336, "b": 4.268, "c": 9.738, "beta": 115.6}, "sites": [["Ra", "4i", 0.1775, 0, 0.702], ["Cu", "4i", 0.4503, 0, 0.7092], ["Pu", "2a", 0, 0, 0], ["Se", "2d", 0, 0.5, 0.5], ["Se", "4i", 0.1417, 0, 0.31], ["Se", "4i", 0.3872, 0, 0.0612]], "relaxed_in": "r²SCAN+rVV10", "starting_structure": "a guess, made by putting other elements into another crystal's structure, with its cell estimated from like compounds, by learned potentials and a fit to DFT's volumes"}, "ground_state": {"method": "r²SCAN+rVV10", "program": "our DFT code", "energy_above_hull_meV_per_atom": 0, "magnetic_order": "antiferromagnetic"}, "notes_on_the_results": {"notes": ["Part of Pu 6d lies far down, among the s bands, which pull its lower mark down to −13.1 eV, and can pull its centre too, which comes out at −4.80 eV, so neither is given as a value.", "The remaining notes are on the crystal's structure and ground state.", "The ground state's moments on plutonium are the spins alone, without the orbital moments that spin–orbit coupling brings. The real moments on plutonium, and their order, may be quite different, or they may vanish.", "In its magnetic order, a distortion shifts atoms by up to 0.01 Å, which is averaged out in the structure that is given."]}, "run_times": {"this_property": ["Our DFT code, r²SCAN+rVV10 single point with density of states, 2 runs (20 atoms, 80 k-points, 392-point k-mesh for the density of states, spin-polarised): 5.7 to 9.9 min each on 16 vCPUs (Intel Xeon).", "Of these, the runs added for the analysis of the shells (methods run: r²SCAN+rVV10) used 2.6 vCPU-hours.", "Of these, the runs added for the analysis of the band edges (methods run: r²SCAN+rVV10) used 91 vCPU-minutes.", "A calculation may also rest on runs that weren't added for it."]}}